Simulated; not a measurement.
{"series": "Thermal ALD on Ru(10-11) from RuO4", "what_changes": "the co-reactant", "about": "These values are gathered from the members' own records, and the series may have further members that aren't given here. A pair of members is compared in the methods that have both. The methods disagree on it if two put it in opposite orders, each by more than any stated margin, and it's otherwise too close to tell if one is within that margin. Signs are counted likewise. A percentage is null where the mean size is within the margin. Agreement between methods doesn't show that they're right.", "quantities": [{"quantity": "the lowest temperature at which the film grows, limited or not, in K", "methods_and_checks": ["Our own mean-field simulations of thermal ALD on one face of the film, every 25 °C from 50 to 650 °C, with rate constants from plane-wave DFT: rev-vdW-DF2's structures and vibrations, and each functional's single points. Doses are 10 Pa of the precursor for 2 s and 100 Pa of each co-reactant for 10 s. optB88-vdW is close kin to rev-vdW-DF2, and RPBE has no dispersion, which can give a molecule a false barrier to landing. The model has only the film's own surface and buries free carbon only where a quantity says so, so it can miss the decomposition that ends a real window. It assumes that by-products never return, so that an uphill cycle can run, that a dose of Si or B limits itself, and that just one layer of a compound film can react in a cycle, and mixes freely. It also assumes that H and a co-reactant's own species don't crowd the precursor's, though in DFT's layers they do. Many windows rest on that, so a note gives rev-vdW-DF2's value with shared crowding where it differs. Each cycle has its own list of steps, whose choice can change a carbon-bearing precursor's growth hundreds of times, and decide whether there is any. A full layer can jam, since a step's products need their whole size in it, which can give a false lack of growth. Growth can be very sensitive to those sizes: making one residue 7% smaller cut one cycle's a hundredfold, and giving fragments that differ only in H their own sizes, in place of one, moved some onsets by over 200 K, in several functionals alike. Growth counts as the film's where it's near its composition, the precursor doesn't go on depositing with its residues, and no one foreign solid stays favoured, with over one atom a nm² of its foreign elements on the face, through all the doses (in unlimited growth, the precursor's) of the last cycle, or of most of the last ones where they swing. One usually is after some dose, so a real film may be impure. Growth doesn't count as self-limited where a longer dose of the precursor, or of a co-reactant with Al or Zn, was found to raise the deposit steeply, to several layers. All four functionals put every checked deposition from a halide, a carbonyl or RuO4 too far uphill, by about half of its enthalpy's mean size, so a lack of growth, or etching, may be false even where they agree. This model missed our pass mark against published processes (70% of each outcome right, and temperatures within 50 K, better than guessing their median and 75% in order). So did an earlier version, whose cases guided its changes. It ran at its own doses, on flat faces, and is fitted to no case, but wasn't built blind to any. Growth counted, self-limited or not, at any temperature that the paper tried, unless one foreign solid stayed favoured. The figures are rev-vdW-DF2's. Its new cases are too few for a pass. Of 6 processes that grew the metal, it grew it in 3, but all of those are just old cases with one more dose. In 6 that grew an oxide or a nitride, it grew no metal, but nothing else either. For 7 precursors, its temperatures of decomposition were a mean 219 K from the published ones (42% of the absolute temperature; +162 K with its sign), or 120 K (23%; +40 K) if their carbon can become graphite, against 85 K for guessing their median. Many of the published ones are only upper bounds, and one is disputed. On the old cases, which are no test of the changes, it grew the metal in 19 of the 24 that did (RPBE in 4, and rev-vdW-DF2 in 2 if every adsorbate crowds every other), and wrongly in 3 of the 11 that didn't. It was off by 78 K (16%; +58 K) in 18 lowest reported temperatures of growth, against 47 K for guessing, and by 267 K (50%; +255 K) in 8 of decomposition, or 126 K (24%; +37 K) with graphite, against 86 K. Temperatures outside 50 to 650 °C count as those ends, and without graphite 9 of the 15 precursors didn't decompose below 650 °C. Most of the processes that grew the metal burn the ligands of Ru, Rh or Ir, and none confirms the model's growth from a chloride, or of a silicide or an aluminide. The model also missed our pass mark on published processes for Co, Cu, Ni, Pt, W and four nitrides, with no silicide or aluminide among them. They were listed beforehand, but the model was then changed after runs on closely related cycles, and a few weren't calculated. In rev-vdW-DF2 it grew the metal in 13 of 15 that did (7 if every adsorbate crowds every other, and 4 in RPBE), though two of those were only a Cu precursor's own decomposition. The count stayed at 13 until more of nitrogen's steps were added, which made it 14, but that came after these results had been seen, so the gain is no test. It grew the metal in just 2 of 12 more that had been set aside as poorer tests. It grew a conducting nitride in 2 of 10 that did, and only from 450 °C. Of 28 that gave an oxide, another nitride or nothing, it wrongly grew the conductor in 11 (4 with that crowding), and nothing in 14. With O₂ or O₃ as the only co-reactant, all 12 processes of Co, Cu, Ni and W really gave oxides, but it gave the metal in 7. It was off by a mean 122 K (23% of the absolute temperature; +89 K with its sign) in 11 lowest reported temperatures of growth, most of all on the nitrides, against 79 K for guessing their median. In 11 temperatures of decomposition, many only bounds and none on Cu or Ni, it was off by 264 K (51%; +264 K), or 135 K (26%; +84 K) with graphite, against 66 K. Those figures count as 650 °C the 2 that didn't grow below that, and the 7 that didn't decompose (1 with graphite)."], "members": [{"member": "CH3OH", "note": "None up to 923 K in rev-vdW-DF2, r²SCAN+rVV10, optB88-vdW and RPBE. In RPBE it may lie at a temperature above 673 K whose equations couldn't be integrated. The cycles already deposit from 648 K in rev-vdW-DF2 (solid RuO2), and only the favouring of that solid keeps this from counting. How much of it would form wasn't calculated. RuO3 leaves as fast as its vapour pressure in the model allows at 425 to 650 °C in rev-vdW-DF2; 625 to 650 °C in r²SCAN+rVV10; 450 to 650 °C in optB88-vdW. That rate is an upper bound, and the pressure can be several powers of ten off, so any etching, onset or end of growth there is unsure. Up to 400 °C the film is etched as RuO3 in only some functionals (300 to 400 °C in RPBE), so that may be their error. At 300 °C that gas's vapour pressure is about 1e-9 Pa in rev-vdW-DF2, 1e-15 Pa in r²SCAN+rVV10, 1e-10 Pa in optB88-vdW and 1e3 Pa in RPBE. In rev-vdW-DF2 at 50 to 425 °C the cycles leave over 1.5 units of adsorbed oxide on each nm². It's crowded by its footprint, a rough rule on which the growth can depend strongly."}, {"member": "H2", "note": "With shared crowding, 473 K. At 275 °C rev-vdW-DF2 favours solid RuO2 after RuO4, by 0.45 eV an atom. The model keeps such atoms on top, for another dose to remove, so a real film may be less pure, or that solid. RuO3 leaves as fast as its vapour pressure in the model allows at 425 to 650 °C in rev-vdW-DF2; 625 to 650 °C in r²SCAN+rVV10; 450 to 650 °C in optB88-vdW. That rate is an upper bound, and the pressure can be several powers of ten off, so any etching, onset or end of growth there is unsure. Up to 400 °C the film is etched as RuO3 in only some functionals (350 to 400 °C in RPBE), so that may be their error. At 350 °C that gas's vapour pressure is about 1e-7 Pa in rev-vdW-DF2, 1e-13 Pa in r²SCAN+rVV10, 1e-8 Pa in optB88-vdW and 1e4 Pa in RPBE. In rev-vdW-DF2 at 50 to 125 °C the cycles leave over 1.5 units of adsorbed oxide on each nm². It's crowded by its footprint, a rough rule on which the growth can depend strongly.", "rev-vdW-DF2": 423.0, "r²SCAN+rVV10": 548.0, "optB88-vdW": 423.0, "RPBE": 348.0}, {"member": "HCOOH", "note": "None up to 923 K in RPBE. In RPBE it may lie at a temperature above 673 K whose equations couldn't be integrated. With shared crowding, 598 K. At 325 °C rev-vdW-DF2 favours solid RuO2 after RuO4, by 0.39 eV an atom. The model keeps such atoms on top, for another dose to remove, so a real film may be less pure, or that solid. RuO3 leaves as fast as its vapour pressure in the model allows at 425 to 650 °C in rev-vdW-DF2; 625 to 650 °C in r²SCAN+rVV10; 450 to 650 °C in optB88-vdW. That rate is an upper bound, and the pressure can be several powers of ten off, so any etching, onset or end of growth there is unsure. Up to 400 °C the film is etched as RuO3 in only some functionals (300 to 400 °C in RPBE), so that may be their error. At 300 °C that gas's vapour pressure is about 1e-9 Pa in rev-vdW-DF2, 1e-15 Pa in r²SCAN+rVV10, 1e-10 Pa in optB88-vdW and 1e3 Pa in RPBE. In rev-vdW-DF2 at 50 to 225 °C the cycles leave over 1.5 units of adsorbed oxide on each nm². It's crowded by its footprint, a rough rule on which the growth can depend strongly.", "rev-vdW-DF2": 523.0, "r²SCAN+rVV10": 698.0, "optB88-vdW": 523.0}, {"member": "N2H4", "note": "With shared crowding, 598 K. At 275 °C rev-vdW-DF2 favours solid RuO2 after RuO4, by 0.45 eV an atom. The model keeps such atoms on top, for another dose to remove, so a real film may be less pure, or that solid. In r²SCAN+rVV10 the equations couldn't be integrated at some temperatures up to 400 °C, which count as giving no growth. RuO3 leaves as fast as its vapour pressure in the model allows at 425 to 650 °C in rev-vdW-DF2; 625 to 650 °C in r²SCAN+rVV10; 450 to 650 °C in optB88-vdW. That rate is an upper bound, and the pressure can be several powers of ten off, so any etching, onset or end of growth there is unsure. Up to 400 °C the film is etched as RuO3 in only some functionals (325 to 400 °C in RPBE), so that may be their error. At 325 °C that gas's vapour pressure is about 1e-8 Pa in rev-vdW-DF2, 1e-14 Pa in r²SCAN+rVV10, 1e-9 Pa in optB88-vdW and 1e3 Pa in RPBE. In rev-vdW-DF2 at 50 to 150 °C the cycles leave over 1.5 units of adsorbed oxide on each nm². It's crowded by its footprint, a rough rule on which the growth can depend strongly.", "rev-vdW-DF2": 448.0, "r²SCAN+rVV10": 648.0, "optB88-vdW": 423.0, "RPBE": 423.0}, {"member": "NH3", "note": "None up to 923 K in RPBE. In RPBE it may lie at a temperature above 673 K whose equations couldn't be integrated. With shared crowding, none. At 350 °C rev-vdW-DF2 favours solid RuO2 after RuO4, by 0.36 eV an atom. The model keeps such atoms on top, for another dose to remove, so a real film may be less pure, or that solid. RuO3 leaves as fast as its vapour pressure in the model allows at 425 to 650 °C in rev-vdW-DF2; 625 to 650 °C in r²SCAN+rVV10; 450 to 650 °C in optB88-vdW. That rate is an upper bound, and the pressure can be several powers of ten off, so any etching, onset or end of growth there is unsure. Up to 400 °C the film is etched as RuO3 in only some functionals (300 to 400 °C in RPBE), so that may be their error. At 300 °C that gas's vapour pressure is about 1e-9 Pa in rev-vdW-DF2, 1e-15 Pa in r²SCAN+rVV10, 1e-10 Pa in optB88-vdW and 1e3 Pa in RPBE. In rev-vdW-DF2 at 50 to 275 °C the cycles leave over 1.5 units of adsorbed oxide on each nm². It's crowded by its footprint, a rough rule on which the growth can depend strongly.", "rev-vdW-DF2": 573.0, "r²SCAN+rVV10": 673.0, "optB88-vdW": 548.0}, {"member": "Si2H6", "note": "None up to 923 K in rev-vdW-DF2, r²SCAN+rVV10, optB88-vdW and RPBE. In RPBE it may lie at a temperature above 673 K whose equations couldn't be integrated. The cycles already deposit from 648 K in rev-vdW-DF2 (solid SiO2), and only the favouring of that solid keeps this from counting. How much of it would form wasn't calculated. RuO3 or SiO leaves as fast as its vapour pressure in the model allows at 425 to 650 °C in rev-vdW-DF2; 625 to 650 °C in r²SCAN+rVV10; 450 to 650 °C in optB88-vdW; 425 to 475 °C in RPBE. That rate is an upper bound, and the pressure can be several powers of ten off, so any etching, onset or end of growth there is unsure. Up to 400 °C the film is etched as RuO3 in only some functionals (300 to 400 °C in RPBE), so that may be their error. At 300 °C that gas's vapour pressure is about 1e-9 Pa in rev-vdW-DF2, 1e-15 Pa in r²SCAN+rVV10, 1e-10 Pa in optB88-vdW and 1e3 Pa in RPBE. In rev-vdW-DF2 at 50 to 450 °C the cycles leave over 1.5 units of adsorbed oxide on each nm². It's crowded by its footprint, a rough rule on which the growth can depend strongly."}, {"member": "SiH4", "note": "None up to 923 K in rev-vdW-DF2, r²SCAN+rVV10, optB88-vdW and RPBE. In RPBE it may lie at a temperature above 673 K whose equations couldn't be integrated. The cycles already deposit from 648 K in rev-vdW-DF2 (solid SiO2), and only the favouring of that solid keeps this from counting. How much of it would form wasn't calculated. RuO3 leaves as fast as its vapour pressure in the model allows at 425 to 650 °C in rev-vdW-DF2; 625 to 650 °C in r²SCAN+rVV10; 450 to 650 °C in optB88-vdW. That rate is an upper bound, and the pressure can be several powers of ten off, so any etching, onset or end of growth there is unsure. Up to 400 °C the film is etched as RuO3 in only some functionals (300 to 400 °C in RPBE), so that may be their error. At 300 °C that gas's vapour pressure is about 1e-9 Pa in rev-vdW-DF2, 1e-15 Pa in r²SCAN+rVV10, 1e-10 Pa in optB88-vdW and 1e3 Pa in RPBE. In rev-vdW-DF2 at 50 to 450 °C the cycles leave over 1.5 units of adsorbed oxide on each nm². It's crowded by its footprint, a rough rule on which the growth can depend strongly."}], "agreement": {"margin": 25.0, "all methods but RPBE": {"on_each_member's_sign": {"agree": 4, "disagree": 0}, "on_each_pair's_order": {"agree": 3, "disagree": 0, "too_close_to_tell": 3}}, "all methods": {"on_each_member's_sign": {"agree": 4, "disagree": 0}, "on_each_pair's_order": {"agree": 3, "disagree": 0, "too_close_to_tell": 3}}, "r²SCAN+rVV10 against rev-vdW-DF2": {"on_each_member's_sign": {"agree": 4, "disagree": 0}, "on_each_pair's_order": {"agree": 3, "disagree": 0, "too_close_to_tell": 3}, "mean_difference": 150.0, "mean_absolute_difference_as_percent_of_the_mean_size": 30.5, "mean_absolute_difference_in_changes_between_members_as_percent_of_their_mean_size": 66.7}, "optB88-vdW against rev-vdW-DF2": {"on_each_member's_sign": {"agree": 4, "disagree": 0}, "on_each_pair's_order": {"agree": 4, "disagree": 0, "too_close_to_tell": 2}, "mean_difference": -12.5, "mean_absolute_difference_as_percent_of_the_mean_size": 2.5, "mean_absolute_difference_in_changes_between_members_as_percent_of_their_mean_size": 19.0}, "RPBE against rev-vdW-DF2": {"on_each_member's_sign": {"agree": 2, "disagree": 0}, "on_each_pair's_order": {"agree": 0, "disagree": 0, "too_close_to_tell": 1}, "mean_difference": -50.0, "mean_absolute_difference_as_percent_of_the_mean_size": 11.5, "mean_absolute_difference_in_changes_between_members_as_percent_of_their_mean_size": null}}}, {"quantity": "the width of the film's window of self-limited growth up to 400 °C, in K (25 for each temperature in it)", "methods_and_checks": ["Our own mean-field simulations of thermal ALD on one face of the film, every 25 °C from 50 to 650 °C, with rate constants from plane-wave DFT: rev-vdW-DF2's structures and vibrations, and each functional's single points. Doses are 10 Pa of the precursor for 2 s and 100 Pa of each co-reactant for 10 s. optB88-vdW is close kin to rev-vdW-DF2, and RPBE has no dispersion, which can give a molecule a false barrier to landing. The model has only the film's own surface and buries free carbon only where a quantity says so, so it can miss the decomposition that ends a real window. It assumes that by-products never return, so that an uphill cycle can run, that a dose of Si or B limits itself, and that just one layer of a compound film can react in a cycle, and mixes freely. It also assumes that H and a co-reactant's own species don't crowd the precursor's, though in DFT's layers they do. Many windows rest on that, so a note gives rev-vdW-DF2's value with shared crowding where it differs. Each cycle has its own list of steps, whose choice can change a carbon-bearing precursor's growth hundreds of times, and decide whether there is any. A full layer can jam, since a step's products need their whole size in it, which can give a false lack of growth. Growth can be very sensitive to those sizes: making one residue 7% smaller cut one cycle's a hundredfold, and giving fragments that differ only in H their own sizes, in place of one, moved some onsets by over 200 K, in several functionals alike. Growth counts as the film's where it's near its composition, the precursor doesn't go on depositing with its residues, and no one foreign solid stays favoured, with over one atom a nm² of its foreign elements on the face, through all the doses (in unlimited growth, the precursor's) of the last cycle, or of most of the last ones where they swing. One usually is after some dose, so a real film may be impure. Growth doesn't count as self-limited where a longer dose of the precursor, or of a co-reactant with Al or Zn, was found to raise the deposit steeply, to several layers. All four functionals put every checked deposition from a halide, a carbonyl or RuO4 too far uphill, by about half of its enthalpy's mean size, so a lack of growth, or etching, may be false even where they agree. This model missed our pass mark against published processes (70% of each outcome right, and temperatures within 50 K, better than guessing their median and 75% in order). So did an earlier version, whose cases guided its changes. It ran at its own doses, on flat faces, and is fitted to no case, but wasn't built blind to any. Growth counted, self-limited or not, at any temperature that the paper tried, unless one foreign solid stayed favoured. The figures are rev-vdW-DF2's. Its new cases are too few for a pass. Of 6 processes that grew the metal, it grew it in 3, but all of those are just old cases with one more dose. In 6 that grew an oxide or a nitride, it grew no metal, but nothing else either. For 7 precursors, its temperatures of decomposition were a mean 219 K from the published ones (42% of the absolute temperature; +162 K with its sign), or 120 K (23%; +40 K) if their carbon can become graphite, against 85 K for guessing their median. Many of the published ones are only upper bounds, and one is disputed. On the old cases, which are no test of the changes, it grew the metal in 19 of the 24 that did (RPBE in 4, and rev-vdW-DF2 in 2 if every adsorbate crowds every other), and wrongly in 3 of the 11 that didn't. It was off by 78 K (16%; +58 K) in 18 lowest reported temperatures of growth, against 47 K for guessing, and by 267 K (50%; +255 K) in 8 of decomposition, or 126 K (24%; +37 K) with graphite, against 86 K. Temperatures outside 50 to 650 °C count as those ends, and without graphite 9 of the 15 precursors didn't decompose below 650 °C. Most of the processes that grew the metal burn the ligands of Ru, Rh or Ir, and none confirms the model's growth from a chloride, or of a silicide or an aluminide. The model also missed our pass mark on published processes for Co, Cu, Ni, Pt, W and four nitrides, with no silicide or aluminide among them. They were listed beforehand, but the model was then changed after runs on closely related cycles, and a few weren't calculated. In rev-vdW-DF2 it grew the metal in 13 of 15 that did (7 if every adsorbate crowds every other, and 4 in RPBE), though two of those were only a Cu precursor's own decomposition. The count stayed at 13 until more of nitrogen's steps were added, which made it 14, but that came after these results had been seen, so the gain is no test. It grew the metal in just 2 of 12 more that had been set aside as poorer tests. It grew a conducting nitride in 2 of 10 that did, and only from 450 °C. Of 28 that gave an oxide, another nitride or nothing, it wrongly grew the conductor in 11 (4 with that crowding), and nothing in 14. With O₂ or O₃ as the only co-reactant, all 12 processes of Co, Cu, Ni and W really gave oxides, but it gave the metal in 7. It was off by a mean 122 K (23% of the absolute temperature; +89 K with its sign) in 11 lowest reported temperatures of growth, most of all on the nitrides, against 79 K for guessing their median. In 11 temperatures of decomposition, many only bounds and none on Cu or Ni, it was off by 264 K (51%; +264 K), or 135 K (26%; +84 K) with graphite, against 66 K. Those figures count as 650 °C the 2 that didn't grow below that, and the 7 that didn't decompose (1 with graphite)."], "members": [{"member": "CH3OH", "note": "RuO3 leaves as fast as its vapour pressure in the model allows at 425 to 650 °C in rev-vdW-DF2; 625 to 650 °C in r²SCAN+rVV10; 450 to 650 °C in optB88-vdW. That rate is an upper bound, and the pressure can be several powers of ten off, so any etching, onset or end of growth there is unsure. Up to 400 °C the film is etched as RuO3 in only some functionals (300 to 400 °C in RPBE), so that may be their error. At 300 °C that gas's vapour pressure is about 1e-9 Pa in rev-vdW-DF2, 1e-15 Pa in r²SCAN+rVV10, 1e-10 Pa in optB88-vdW and 1e3 Pa in RPBE. In rev-vdW-DF2 at 50 to 425 °C the cycles leave over 1.5 units of adsorbed oxide on each nm². It's crowded by its footprint, a rough rule on which the growth can depend strongly.", "rev-vdW-DF2": 0.0, "r²SCAN+rVV10": 0.0, "optB88-vdW": 0.0, "RPBE": 0.0}, {"member": "H2", "note": "With shared crowding, 200 K. At 275 °C rev-vdW-DF2 favours solid RuO2 after RuO4, by 0.45 eV an atom. The model keeps such atoms on top, for another dose to remove, so a real film may be less pure, or that solid. RuO3 leaves as fast as its vapour pressure in the model allows at 425 to 650 °C in rev-vdW-DF2; 625 to 650 °C in r²SCAN+rVV10; 450 to 650 °C in optB88-vdW. That rate is an upper bound, and the pressure can be several powers of ten off, so any etching, onset or end of growth there is unsure. Up to 400 °C the film is etched as RuO3 in only some functionals (350 to 400 °C in RPBE), so that may be their error. At 350 °C that gas's vapour pressure is about 1e-7 Pa in rev-vdW-DF2, 1e-13 Pa in r²SCAN+rVV10, 1e-8 Pa in optB88-vdW and 1e4 Pa in RPBE. In rev-vdW-DF2 at 50 to 125 °C the cycles leave over 1.5 units of adsorbed oxide on each nm². It's crowded by its footprint, a rough rule on which the growth can depend strongly.", "rev-vdW-DF2": 250.0, "r²SCAN+rVV10": 150.0, "optB88-vdW": 275.0, "RPBE": 250.0}, {"member": "HCOOH", "note": "With shared crowding, 75 K. At 325 °C rev-vdW-DF2 favours solid RuO2 after RuO4, by 0.39 eV an atom. The model keeps such atoms on top, for another dose to remove, so a real film may be less pure, or that solid. RuO3 leaves as fast as its vapour pressure in the model allows at 425 to 650 °C in rev-vdW-DF2; 625 to 650 °C in r²SCAN+rVV10; 450 to 650 °C in optB88-vdW. That rate is an upper bound, and the pressure can be several powers of ten off, so any etching, onset or end of growth there is unsure. Up to 400 °C the film is etched as RuO3 in only some functionals (300 to 400 °C in RPBE), so that may be their error. At 300 °C that gas's vapour pressure is about 1e-9 Pa in rev-vdW-DF2, 1e-15 Pa in r²SCAN+rVV10, 1e-10 Pa in optB88-vdW and 1e3 Pa in RPBE. In rev-vdW-DF2 at 50 to 225 °C the cycles leave over 1.5 units of adsorbed oxide on each nm². It's crowded by its footprint, a rough rule on which the growth can depend strongly.", "rev-vdW-DF2": 150.0, "r²SCAN+rVV10": 0.0, "optB88-vdW": 175.0, "RPBE": 0.0}, {"member": "N2H4", "note": "With shared crowding, 75 K. At 275 °C rev-vdW-DF2 favours solid RuO2 after RuO4, by 0.45 eV an atom. The model keeps such atoms on top, for another dose to remove, so a real film may be less pure, or that solid. In r²SCAN+rVV10 the equations couldn't be integrated at some temperatures up to 400 °C, which count as giving no growth. RuO3 leaves as fast as its vapour pressure in the model allows at 425 to 650 °C in rev-vdW-DF2; 625 to 650 °C in r²SCAN+rVV10; 450 to 650 °C in optB88-vdW. That rate is an upper bound, and the pressure can be several powers of ten off, so any etching, onset or end of growth there is unsure. Up to 400 °C the film is etched as RuO3 in only some functionals (325 to 400 °C in RPBE), so that may be their error. At 325 °C that gas's vapour pressure is about 1e-8 Pa in rev-vdW-DF2, 1e-14 Pa in r²SCAN+rVV10, 1e-9 Pa in optB88-vdW and 1e3 Pa in RPBE. In rev-vdW-DF2 at 50 to 150 °C the cycles leave over 1.5 units of adsorbed oxide on each nm². It's crowded by its footprint, a rough rule on which the growth can depend strongly.", "rev-vdW-DF2": 225.0, "r²SCAN+rVV10": 50.0, "optB88-vdW": 275.0, "RPBE": 150.0}, {"member": "NH3", "note": "With shared crowding, 0 K. At 350 °C rev-vdW-DF2 favours solid RuO2 after RuO4, by 0.36 eV an atom. The model keeps such atoms on top, for another dose to remove, so a real film may be less pure, or that solid. RuO3 leaves as fast as its vapour pressure in the model allows at 425 to 650 °C in rev-vdW-DF2; 625 to 650 °C in r²SCAN+rVV10; 450 to 650 °C in optB88-vdW. That rate is an upper bound, and the pressure can be several powers of ten off, so any etching, onset or end of growth there is unsure. Up to 400 °C the film is etched as RuO3 in only some functionals (300 to 400 °C in RPBE), so that may be their error. At 300 °C that gas's vapour pressure is about 1e-9 Pa in rev-vdW-DF2, 1e-15 Pa in r²SCAN+rVV10, 1e-10 Pa in optB88-vdW and 1e3 Pa in RPBE. In rev-vdW-DF2 at 50 to 275 °C the cycles leave over 1.5 units of adsorbed oxide on each nm². It's crowded by its footprint, a rough rule on which the growth can depend strongly.", "rev-vdW-DF2": 100.0, "r²SCAN+rVV10": 25.0, "optB88-vdW": 150.0, "RPBE": 0.0}, {"member": "Si2H6", "note": "RuO3 or SiO leaves as fast as its vapour pressure in the model allows at 425 to 650 °C in rev-vdW-DF2; 625 to 650 °C in r²SCAN+rVV10; 450 to 650 °C in optB88-vdW; 425 to 475 °C in RPBE. That rate is an upper bound, and the pressure can be several powers of ten off, so any etching, onset or end of growth there is unsure. Up to 400 °C the film is etched as RuO3 in only some functionals (300 to 400 °C in RPBE), so that may be their error. At 300 °C that gas's vapour pressure is about 1e-9 Pa in rev-vdW-DF2, 1e-15 Pa in r²SCAN+rVV10, 1e-10 Pa in optB88-vdW and 1e3 Pa in RPBE. In rev-vdW-DF2 at 50 to 450 °C the cycles leave over 1.5 units of adsorbed oxide on each nm². It's crowded by its footprint, a rough rule on which the growth can depend strongly.", "rev-vdW-DF2": 0.0, "r²SCAN+rVV10": 0.0, "optB88-vdW": 0.0, "RPBE": 0.0}, {"member": "SiH4", "note": "RuO3 leaves as fast as its vapour pressure in the model allows at 425 to 650 °C in rev-vdW-DF2; 625 to 650 °C in r²SCAN+rVV10; 450 to 650 °C in optB88-vdW. That rate is an upper bound, and the pressure can be several powers of ten off, so any etching, onset or end of growth there is unsure. Up to 400 °C the film is etched as RuO3 in only some functionals (300 to 400 °C in RPBE), so that may be their error. At 300 °C that gas's vapour pressure is about 1e-9 Pa in rev-vdW-DF2, 1e-15 Pa in r²SCAN+rVV10, 1e-10 Pa in optB88-vdW and 1e3 Pa in RPBE. In rev-vdW-DF2 at 50 to 450 °C the cycles leave over 1.5 units of adsorbed oxide on each nm². It's crowded by its footprint, a rough rule on which the growth can depend strongly.", "rev-vdW-DF2": 0.0, "r²SCAN+rVV10": 0.0, "optB88-vdW": 0.0, "RPBE": 0.0}], "agreement": {"margin": 25.0, "all methods but RPBE": {"on_each_member's_sign": {"agree": 2, "disagree": 0, "too_close_to_tell": 5}, "on_each_pair's_order": {"agree": 9, "disagree": 0, "too_close_to_tell": 12}}, "all methods": {"on_each_member's_sign": {"agree": 2, "disagree": 0, "too_close_to_tell": 5}, "on_each_pair's_order": {"agree": 9, "disagree": 0, "too_close_to_tell": 12}}, "r²SCAN+rVV10 against rev-vdW-DF2": {"on_each_member's_sign": {"agree": 2, "disagree": 0, "too_close_to_tell": 5}, "on_each_pair's_order": {"agree": 9, "disagree": 0, "too_close_to_tell": 12}, "mean_difference": -71.4, "mean_absolute_difference_as_percent_of_the_mean_size": 69.0, "mean_absolute_difference_in_changes_between_members_as_percent_of_their_mean_size": 68.5}, "optB88-vdW against rev-vdW-DF2": {"on_each_member's_sign": {"agree": 4, "disagree": 0, "too_close_to_tell": 3}, "on_each_pair's_order": {"agree": 16, "disagree": 0, "too_close_to_tell": 5}, "mean_difference": 21.4, "mean_absolute_difference_as_percent_of_the_mean_size": 20.7, "mean_absolute_difference_in_changes_between_members_as_percent_of_their_mean_size": 20.4}, "RPBE against rev-vdW-DF2": {"on_each_member's_sign": {"agree": 2, "disagree": 0, "too_close_to_tell": 5}, "on_each_pair's_order": {"agree": 10, "disagree": 0, "too_close_to_tell": 11}, "mean_difference": -46.4, "mean_absolute_difference_as_percent_of_the_mean_size": 44.8, "mean_absolute_difference_in_changes_between_members_as_percent_of_their_mean_size": 53.7}}}]}